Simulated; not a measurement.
{"material": "Fd-3m Ca₂Ta₂O₇(110) on F-43m LuNiSb(110)", "family": "junctions of semiconductors and insulators", "design": {"substrate": "LuNiSb", "film": "Ca2Ta2O7", "fit": 1}, "method": "One abrupt interface between two stoichiometric slabs in vacuum, at 0 K, with the film strained to the substrate. Indices are on the axes of each space group's standard setting. Each crystal was relaxed beforehand in r²SCAN+rVV10 in VASP. The learned potential PET-MAD ranked its faces and endings, and with D3 chose the arrangement, and but for magnetic metals and some other magnets set the film's thinning and inner displacements and each slab's far face, which DFT holds as they are. r²SCAN+rVV10 in our DFT code (PAW, 480 eV, dipole correction) relaxed up to 6 Å on each side of the interface, and the same atoms of each slab alone, for up to three pairs of endings. The values are those of the pair with the highest work of separation less the cost of its two cuts, which is the potential's less what the bare slabs gain in DFT. Band edges are those of the unstrained bulk crystals in HSE06, plus any spin–orbit shift from r²SCAN in VASP, lined up by the atoms' potentials in each slab's middle, and followed to the interface along any field there.", "check_against_measurements": {"summary": "The valence offsets were compared with published measurements on 103 pairs, whatever face was measured, and the conduction offsets on 40, many of them derived from measured gaps. They were 0.91 and 0.93 eV off (root mean square). Half of the valence offsets were within 0.38 eV, but 19 missed by over 1 eV, and the worst by 3.9 eV. Sorted afterwards, those with a face that is said to be made neutral by a partly filled plane, or with a warning of a field, did no better than predicting no change, and those with a gap of over 6 eV were about 1.2 eV off. The work and the dipole are unchecked. About a fifth of the library was added after this comparison: most of its magnets, ordered alloys and semimetals, every crystal of over 24 atoms, and those with Pr, Nd or a noble gas.", "properties": {"valence offset": {"bar": "missed, with a mean error in a change of 0.92 eV, against a bar of 0.35 and 1.76 for predicting no change", "least_change_taken_as_resolved": "0.95 eV"}, "conduction offset": {"bar": "missed, with a mean error in a change of 0.70 eV, against a bar of 0.35 and 1.42 for predicting no change", "least_change_taken_as_resolved": "0.95 eV"}}}, "known_limit": "Where our DFT code holds a lanthanide's 4f shell in the core, it uses pslibrary's PAW files with an added f projector. That projector was set by agreement with VASP, so a repeat in VASP isn't wholly independent. Our DFT code often warns that a k-mesh, which is shifted off Γ, lacks the crystal's symmetry. For 107 bulk crystals with that warning, the HSE06 gaps were within 0.1 eV of VASP's. Its effect on the slabs is untested.", "warnings": ["The 4f electrons of Lu are held in the core, as for a trivalent atom, by pslibrary's PAW files with an added f projector that was set by agreement with VASP.", "Nothing tests how far the two crystals would react in time, or whether this interface could be grown. Other faces, endings or oxygen contents can give very different values."], "caution": "Some of these results are doubtful; see the notes after them.", "substrate": {"formula": "LuNiSb", "space_group": "F-43m", "lattice_lengths_A": [6.199, 6.199, 6.199], "face": "(110)", "cells_in_the_ending": 1, "outer_planes_before_relaxing": "LuNiSb, LuNiSb at 2.2 Å", "on_the_relaxed_bare_face": "each element's outermost atom lies at a depth of 0.0 Å for Sb, 0.1 Å for Lu and 0.3 Å for Ni", "hse06_gap_eV": 0.34, "r2scan_rvv10_gap_without_spin_orbit_coupling_eV": 0.32, "spin_orbit_coupling_included": true, "bare_ionisation_energy_eV": 3.82, "bare_electron_affinity_eV": 3.48}, "film": {"formula": "Ca2Ta2O7", "space_group": "Fd-3m", "lattice_lengths_A": [10.412, 10.412, 10.412], "face": "(110)", "cells_in_the_ending": 1, "outer_planes_before_relaxing": "O₂, CaTa at 0.4 Å, O₂ at 0.8 Å, Ca₂Ta₂O₆ at 2.3 Å (the cut goes through a plane of O₄, and leaves it partly filled, with O₂)", "on_the_relaxed_bare_face": "each element's outermost atom lies at a depth of 0.0 Å for O, 0.6 Å for Ta and 0.7 Å for Ca", "note": "The lattice lengths are the unstrained crystal's, and the bare levels the strained film's.", "hse06_gap_eV": 3.71, "r2scan_rvv10_gap_without_spin_orbit_coupling_eV": 2.78, "spin_orbit_coupling_included": true, "bare_ionisation_energy_eV": 6.36, "bare_electron_affinity_eV": 2.65}, "fit": "1 cell of Ca₂Ta₂O₇(110) on 3 of LuNiSb(110), with [1-10] along [1-1-2], in 81.5 Å² and 209 atoms; the film is strained by +3.1% and +3.1% in the plane and −1.5% along its normal", "values": {"valence_offset_eV": -2.63, "conduction_offset_eV": 0.74, "work_of_separation_J_per_m2": 1.07, "shortest_distance_across_A": 2.05, "interface_dipole_eV": -0.09, "alignment": "straddling (type I), with the lower conduction edge in LuNiSb and the higher valence edge in LuNiSb"}, "standard_errors": {}, "definitions": {"valence_offset_eV": "The film's valence edge less the substrate's.", "conduction_offset_eV": "The film's conduction edge less the substrate's.", "work_of_separation_J_per_m2": "The energy to part the interface into two relaxed slabs, with the film still strained.", "shortest_distance_across_A": "The shortest distance between an atom of the substrate and one of the film.", "interface_dipole_eV": "How far joining raises the film's levels against the substrate's, from where a common vacuum level puts them."}, "search": ["the learned potential PET-MAD, with D3's dispersion, relaxed 32 placings, and has a work of separation of 1.08 J/m² for this one", "LuNiSb ends, before relaxing and in one cell of its face, in LuNiSb, LuNiSb at 2.2 Å", "Ca₂Ta₂O₇ ends, before relaxing and in one cell of its face, in O₂, CaTa at 0.4 Å, O₂ at 0.8 Å, Ca₂Ta₂O₆ at 2.3 Å (the cut goes through a plane of O₄, and leaves it partly filled, with O₂)"], "other_endings": [], "bonding": "shortest distance across 2.05 Å (O–Lu, the film's atom first); contacts within 1.17 times their covalent radii and 0.7 Å of both atoms' shortest: O–Lu 4.9 per nm² at 2.05–2.66 Å, Ta–Ni 1.2 per nm² at 2.46 Å, Ca–Sb 1.2 per nm² at 2.95 Å", "structure": {"cell_A": [[4.383, 6.199, 0.0], [-8.766, 6.199, 0.0], [0.0, 0.0, 56.0]], "symbols": "Lu Ni Sb Lu Ni Sb Lu Ni Sb Lu Ni Sb Lu Ni Sb Lu Ni Sb Lu Ni Sb Lu Ni Sb Lu Ni Sb Lu Ni Sb Lu Ni Sb Lu Ni Sb Lu Ni Sb Lu Ni Sb Lu Ni Sb Lu Ni Sb Lu Ni Sb Lu Ni Sb Lu Ni Sb Lu Ni Sb Lu Ni Sb Lu Ni Sb Lu Ni Sb Lu Ni Sb Lu Ni Sb Lu Ni Sb Lu Ni Sb Lu Ni Sb Lu Ni Sb Lu Ni Sb Lu Ni Sb Lu Ni Sb Lu Ni Sb O O Ca Ta O O Ca Ca Ta Ta O O O O O O O O O O Ca Ca Ta Ta O O O O Ca Ca Ta Ta O O O O O O O O O O Ca Ca Ta Ta O O O O Ca Ca Ta Ta O O O O O O O O O O Ca Ca Ta Ta O O O O Ca Ca Ta Ta O O O O O O O O O O Ca Ca Ta Ta O O O O Ca Ca Ta Ta O O O O O O O O Ca Ta O O", "substrate_atoms": 99, "positions_from_the_learned_potential_A": [[-4.38, 6.21, 6.77], [-2.19, 10.8, 6.92], [-4.38, 9.32, 6.68], [-2.19, 9.29, 8.95], [-4.38, 7.73, 8.97], [-2.19, 6.21, 8.96], [-4.38, 6.19, 11.16], [-2.19, 10.85, 11.15], [-4.38, 9.29, 11.16], [-2.19, 9.3, 13.34], [-4.38, 7.75, 13.34], [-2.19, 6.2, 13.34], [-4.38, 12.4, 15.54], [-2.19, 10.85, 15.54], [-4.38, 9.3, 15.54], [-2.19, 9.3, 17.73], [-4.38, 7.75, 17.73], [-2.19, 6.2, 17.73], [-4.38, 6.2, 19.92], [-2.19, 10.85, 19.92], [-4.38, 9.3, 19.92], [-2.19, 9.3, 22.11], [-4.38, 7.75, 22.11], [-2.19, 6.2, 22.11], [-4.4, 6.2, 24.32], [-6.59, 4.67, 24.28], [-4.41, 9.3, 24.28], [-2.22, 9.31, 26.44], [-4.4, 7.77, 26.43], [-2.14, 6.26, 26.44], [-4.42, 6.22, 28.64], [-2.26, 10.74, 28.5], [-4.37, 9.31, 28.76], [0.0, 0.01, 6.77], [2.19, 4.6, 6.92], [-0.0, 3.12, 6.68], [-6.57, 9.29, 8.95], [-0.0, 1.53, 8.97], [-6.57, 6.21, 8.96], [-4.38, 12.39, 11.16], [2.19, 4.65, 11.15], [-0.0, 3.09, 11.16], [-6.57, 9.3, 13.34], [0.0, 1.55, 13.34], [-6.57, 6.2, 13.34], [-0.0, 6.2, 15.54], [2.19, 4.65, 15.54], [0.0, 3.1, 15.54], [-6.57, 9.3, 17.73], [0.0, 1.55, 17.73], [-6.57, 6.2, 17.73], [0.0, 0.0, 19.92], [2.19, 4.65, 19.92], [0.0, 3.1, 19.92], [-6.57, 9.3, 22.11], [-0.0, 1.55, 22.11], [-6.57, 6.2, 22.11], [4.37, 6.2, 24.35], [2.19, 4.63, 24.32], [0.01, 3.08, 24.3], [2.15, 3.06, 26.55], [-0.05, 1.48, 26.62], [-6.66, 6.22, 26.57], [3.99, 6.14, 29.31], [2.13, 4.45, 28.67], [-0.1, 3.07, 28.84], [0.0, 6.21, 6.77], [-2.19, 4.6, 6.92], [-4.38, 3.12, 6.68], [-2.19, 3.09, 8.95], [-0.0, 7.73, 8.97], [2.19, 6.21, 8.96], [-0.0, 6.19, 11.16], [-2.19, 4.65, 11.15], [-0.0, 9.29, 11.16], [-2.19, 3.1, 13.34], [-0.0, 7.75, 13.34], [2.19, 6.2, 13.34], [-4.38, 6.2, 15.54], [-2.19, 4.65, 15.54], [-0.0, 9.3, 15.54], [-2.19, 3.1, 17.73], [-0.0, 7.75, 17.73], [2.19, 6.2, 17.73], [0.0, 6.2, 19.92], [-2.19, 4.65, 19.92], [-0.0, 9.3, 19.92], [-2.19, 3.1, 22.11], [0.0, 7.75, 22.11], [2.19, 6.2, 22.11], [0.02, 6.19, 24.29], [-2.18, 4.65, 24.27], [-4.37, 3.1, 24.27], [-2.13, 3.1, 26.44], [0.05, 7.76, 26.37], [2.21, 6.17, 26.58], [0.23, 6.25, 28.94], [-2.05, 4.86, 28.54], [-4.34, 3.18, 28.44], [-3.58, 5.31, 49.3], [-1.84, 7.76, 49.32], [0.18, 9.14, 48.67], [-1.99, 6.02, 48.75], [0.14, 6.21, 48.43], [-1.46, 3.94, 48.43], [-3.15, 9.22, 46.98], [-5.39, 6.05, 46.98], [1.08, 6.08, 46.82], [-1.03, 3.1, 46.83], [-0.88, 9.88, 46.98], [-5.05, 8.19, 46.75], [0.66, 4.14, 46.73], [1.85, 7.95, 47.07], [-2.5, 6.39, 46.97], [-3.4, 11.67, 46.98], [-0.13, 6.55, 45.48], [2.71, 5.61, 45.85], [-0.04, 1.72, 45.85], [-1.87, 4.09, 45.49], [-6.4, 9.15, 45.27], [0.06, 9.21, 45.07], [-2.18, 6.15, 45.09], [-4.15, 12.19, 45.4], [-3.98, 5.64, 44.77], [-6.67, 6.45, 44.74], [-3.96, 10.28, 44.74], [-2.3, 8.02, 44.77], [-0.98, 2.98, 43.36], [1.22, 6.08, 43.36], [-5.36, 6.08, 43.36], [-3.17, 9.18, 43.36], [1.19, 3.77, 43.36], [1.23, 8.39, 43.36], [-1.51, 10.33, 43.36], [-4.84, 8.03, 43.36], [3.91, 6.5, 43.36], [-1.49, 5.65, 43.36], [-6.73, 6.48, 41.97], [-4.0, 5.69, 41.97], [-2.35, 8.02, 41.97], [-4.0, 10.34, 41.97], [0.12, 9.18, 41.55], [-6.46, 9.18, 41.55], [-4.27, 12.28, 41.55], [-2.08, 6.08, 41.55], [2.58, 5.68, 41.12], [-0.15, 6.47, 41.13], [-1.81, 4.14, 41.12], [-0.15, 1.82, 41.12], [-3.17, 9.18, 39.74], [-5.36, 6.08, 39.74], [1.21, 6.08, 39.74], [-0.98, 2.98, 39.73], [-1.0, 9.97, 39.74], [-5.34, 8.39, 39.74], [0.68, 4.13, 39.73], [1.74, 8.03, 39.74], [-2.67, 6.5, 39.74], [-3.68, 11.85, 39.74], [-0.15, 6.48, 38.34], [2.58, 5.69, 38.35], [-0.15, 1.82, 38.34], [-1.8, 4.14, 38.34], [-6.46, 9.18, 37.92], [0.12, 9.18, 37.92], [-2.08, 6.08, 37.92], [-4.27, 12.28, 37.92], [-3.99, 5.68, 37.5], [-6.73, 6.47, 37.5], [-4.0, 10.34, 37.5], [-2.35, 8.02, 37.5], [-0.95, 2.88, 36.26], [1.23, 6.05, 36.17], [-5.34, 6.17, 36.14], [-3.14, 9.24, 36.19], [1.18, 3.74, 36.1], [1.24, 8.35, 36.15], [-1.49, 10.33, 36.17], [-4.82, 8.04, 36.14], [3.91, 6.39, 36.06], [-1.42, 5.73, 36.11], [-6.72, 6.38, 34.73], [-3.94, 5.69, 34.73], [-2.24, 8.04, 34.8], [-3.97, 10.25, 34.7], [-4.33, 3.22, 34.6], [-6.45, 9.15, 34.28], [-4.16, 12.11, 34.13], [-2.02, 6.24, 34.34], [2.62, 5.42, 33.57], [-0.12, 6.32, 33.75], [-1.84, 4.02, 34.11], [-0.13, 1.71, 33.83], [-3.32, 9.19, 32.58], [-5.5, 6.08, 32.6], [1.25, 5.88, 32.33], [-1.1, 2.97, 32.81], [-1.09, 9.89, 32.72], [-5.23, 8.23, 32.79], [0.43, 4.05, 32.37], [1.85, 7.78, 32.47], [-2.51, 6.7, 32.5], [-3.59, 11.8, 32.4], [2.12, 5.84, 30.49], [-2.31, 3.88, 31.48], [0.07, 8.84, 31.34], [-2.28, 5.62, 30.89], [-4.12, 5.96, 30.68], [-0.42, 6.45, 31.03]], "relaxed_positions_A": [[-4.38, 6.21, 6.77], [-2.19, 10.8, 6.92], [-4.38, 9.32, 6.68], [-2.19, 9.29, 8.95], [-4.38, 7.73, 8.97], [-2.19, 6.21, 8.96], [-4.38, 6.19, 11.16], [-2.19, 10.85, 11.15], [-4.38, 9.29, 11.16], [-2.19, 9.3, 13.34], [-4.38, 7.75, 13.34], [-2.19, 6.2, 13.34], [-4.38, 12.4, 15.54], [-2.19, 10.85, 15.54], [-4.38, 9.3, 15.54], [-2.19, 9.3, 17.73], [-4.38, 7.75, 17.73], [-2.19, 6.2, 17.73], [-4.38, 6.2, 19.92], [-2.19, 10.85, 19.92], [-4.38, 9.3, 19.92], [-2.19, 9.3, 22.11], [-4.38, 7.75, 22.11], [-2.19, 6.2, 22.11], [-4.4, 6.19, 24.32], [-6.59, 4.66, 24.28], [-4.41, 9.3, 24.28], [-2.23, 9.29, 26.43], [-4.39, 7.75, 26.42], [-2.15, 6.25, 26.43], [-4.42, 6.23, 28.64], [-2.24, 10.74, 28.49], [-4.38, 9.36, 28.74], [0.0, 0.01, 6.77], [2.19, 4.6, 6.92], [-0.0, 3.12, 6.68], [-6.57, 9.29, 8.95], [-0.0, 1.53, 8.97], [-6.57, 6.21, 8.96], [-4.38, 12.39, 11.16], [2.19, 4.65, 11.15], [-0.0, 3.09, 11.16], [-6.57, 9.3, 13.34], [0.0, 1.55, 13.34], [-6.57, 6.2, 13.34], [0.0, 6.2, 15.54], [2.19, 4.65, 15.54], [0.0, 3.1, 15.54], [-6.57, 9.3, 17.73], [0.0, 1.55, 17.73], [-6.57, 6.2, 17.73], [0.0, 0.0, 19.92], [2.19, 4.65, 19.92], [0.0, 3.1, 19.92], [-6.57, 9.3, 22.11], [0.0, 1.55, 22.11], [-6.57, 6.2, 22.11], [4.37, 6.19, 24.33], [2.19, 4.63, 24.31], [0.01, 3.08, 24.29], [2.16, 3.06, 26.53], [-0.04, 1.47, 26.6], [-6.67, 6.21, 26.55], [3.97, 6.18, 29.21], [2.14, 4.45, 28.6], [-0.09, 3.09, 28.77], [0.0, 6.21, 6.77], [-2.19, 4.6, 6.92], [-4.38, 3.12, 6.68], [-2.19, 3.09, 8.95], [-0.0, 7.73, 8.97], [2.19, 6.21, 8.96], [-0.0, 6.19, 11.16], [-2.19, 4.65, 11.15], [-0.0, 9.29, 11.16], [-2.19, 3.1, 13.34], [0.0, 7.75, 13.34], [2.19, 6.2, 13.34], [-4.38, 6.2, 15.54], [-2.19, 4.65, 15.54], [0.0, 9.3, 15.54], [-2.19, 3.1, 17.73], [0.0, 7.75, 17.73], [2.19, 6.2, 17.73], [0.0, 6.2, 19.92], [-2.19, 4.65, 19.92], [0.0, 9.3, 19.92], [-2.19, 3.1, 22.11], [0.0, 7.75, 22.11], [2.19, 6.2, 22.11], [0.02, 6.18, 24.29], [-2.18, 4.65, 24.27], [-4.37, 3.09, 24.27], [-2.14, 3.07, 26.44], [0.03, 7.72, 26.43], [2.2, 6.16, 26.53], [0.16, 6.22, 28.86], [-2.1, 4.81, 28.53], [-4.35, 3.2, 28.41], [-3.57, 5.34, 49.27], [-1.82, 7.8, 49.28], [0.2, 9.18, 48.64], [-1.97, 6.06, 48.72], [0.16, 6.25, 48.4], [-1.45, 3.98, 48.4], [-3.13, 9.26, 46.95], [-5.38, 6.08, 46.95], [1.1, 6.12, 46.79], [-1.01, 3.14, 46.79], [-0.86, 9.92, 46.95], [-5.04, 8.22, 46.71], [0.67, 4.18, 46.7], [1.87, 7.99, 47.04], [-2.48, 6.43, 46.94], [-3.38, 11.7, 46.95], [-0.11, 6.59, 45.45], [2.73, 5.65, 45.81], [-0.02, 1.76, 45.81], [-1.85, 4.13, 45.46], [-6.39, 9.18, 45.24], [0.07, 9.25, 45.03], [-2.16, 6.19, 45.06], [-4.13, 12.23, 45.36], [-3.97, 5.68, 44.73], [-6.65, 6.49, 44.71], [-3.94, 10.32, 44.71], [-2.28, 8.06, 44.73], [-0.96, 3.02, 43.33], [1.23, 6.12, 43.33], [-5.35, 6.12, 43.33], [-3.15, 9.22, 43.33], [1.21, 3.81, 43.33], [1.25, 8.43, 43.33], [-1.49, 10.36, 43.33], [-4.82, 8.07, 43.33], [3.92, 6.54, 43.33], [-1.47, 5.69, 43.33], [-6.71, 6.51, 41.94], [-3.98, 5.72, 41.94], [-2.33, 8.06, 41.94], [-3.98, 10.37, 41.94], [0.13, 9.22, 41.52], [-6.44, 9.21, 41.52], [-4.25, 12.32, 41.51], [-2.06, 6.12, 41.52], [2.6, 5.72, 41.09], [-0.14, 6.51, 41.1], [-1.79, 4.18, 41.09], [-0.14, 1.86, 41.09], [-3.15, 9.22, 39.7], [-5.34, 6.12, 39.7], [1.23, 6.12, 39.7], [-0.96, 3.02, 39.7], [-0.98, 10.01, 39.7], [-5.32, 8.43, 39.7], [0.7, 4.17, 39.7], [1.76, 8.07, 39.71], [-2.65, 6.54, 39.7], [-3.66, 11.89, 39.7], [-0.14, 6.51, 38.31], [2.6, 5.72, 38.31], [-0.14, 1.86, 38.31], [-1.79, 4.17, 38.31], [-6.44, 9.22, 37.89], [0.13, 9.21, 37.89], [-2.06, 6.12, 37.89], [-4.25, 12.31, 37.89], [-3.98, 5.72, 37.47], [-6.71, 6.51, 37.47], [-3.98, 10.37, 37.47], [-2.33, 8.06, 37.47], [-0.93, 2.88, 36.2], [1.22, 6.08, 36.09], [-5.32, 6.21, 36.08], [-3.11, 9.28, 36.14], [1.18, 3.78, 36.09], [1.25, 8.38, 36.13], [-1.48, 10.37, 36.14], [-4.8, 8.08, 36.12], [3.94, 6.44, 36.04], [-1.42, 5.78, 36.09], [-6.71, 6.44, 34.71], [-3.93, 5.74, 34.7], [-2.22, 8.1, 34.77], [-3.95, 10.31, 34.67], [-4.3, 3.24, 34.55], [-6.49, 9.2, 34.21], [-4.16, 12.16, 34.07], [-1.98, 6.28, 34.28], [2.65, 5.47, 33.53], [-0.11, 6.37, 33.73], [-1.82, 4.08, 34.06], [-0.13, 1.76, 33.8], [-3.3, 9.24, 32.56], [-5.46, 6.13, 32.58], [1.29, 5.93, 32.26], [-1.09, 3.02, 32.76], [-1.05, 9.94, 32.7], [-5.2, 8.27, 32.79], [0.46, 4.1, 32.36], [1.82, 7.84, 32.51], [-2.49, 6.75, 32.47], [-3.54, 11.83, 32.38], [2.21, 5.92, 30.53], [-2.25, 3.9, 31.4], [0.1, 8.88, 31.31], [-2.26, 5.66, 30.83], [-4.12, 5.98, 30.65], [-0.37, 6.48, 30.94]], "largest_force_eV_per_A": 0.022}, "notes_on_the_results": {"warnings": ["In the slab of Ca₂Ta₂O₇, the elements' potentials have shifted from the bulk's by amounts that differ by 0.34 eV, and their mean places its edges.", "Ca₂Ta₂O₇'s bare levels, and so the dipole, are those of its partly filled plane, and may be far from a real surface's. So may the line-up, where the crystals hardly bond.", "The joined cell has next to no gap in r²SCAN, so the offsets depend on how the states there are filled.", "The joined cell has rearranged, moving an atom of O in Ca₂Ta₂O₇ by 2.6 Å, and another search could end elsewhere.", "The crystals have begun to react or mix, and the values include that. These atoms have lost at least half of their shortest bonds to their own crystal, and are bonded to the other: 1 O of Ca₂Ta₂O₇ (from Ta to Lu)."]}, "run_times": ["structure search with the learned potential PET-MAD and D3 (209 atoms): 588 s on 16 vCPUs (AMD EPYC).", "r²SCAN+rVV10 potentials and edges of a bulk crystal in our DFT code (3 atoms): 5 s on 16 vCPUs (AMD EPYC).", "HSE06 band edges of a bulk crystal in our DFT code (3 atoms): 75 s on 16 vCPUs (AMD EPYC).", "r²SCAN+rVV10 potentials and edges of a bulk crystal in our DFT code (22 atoms): 8 s on 16 vCPUs (AMD EPYC).", "HSE06 band edges of a bulk crystal in our DFT code (22 atoms): 15 s on 60 vCPUs (Intel Xeon).", "r²SCAN+rVV10 relaxation of a slab in our DFT code, 3 runs (99 to 209 atoms): 1,317 to 10,654 s each on 16 vCPUs (Intel Xeon).", "r²SCAN+rVV10 single point of a slab in our DFT code, 2 runs (99 to 209 atoms): 797 to 6,826 s each on 16 vCPUs (Intel Xeon).", "r²SCAN+rVV10 relaxation of a slab in our DFT code (110 atoms): 88 s on 16 vCPUs (Intel Xeon).", "r²SCAN+rVV10 single point of a slab in our DFT code (110 atoms): 91 s on 16 vCPUs (Intel Xeon)."]}